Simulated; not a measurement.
{"property": "how strain changes a point defect's energies", "host": "SiGe ordered as zinc blende", "formula": "SiGe", "defect": "an interstitial H", "symbol": "H_i", "method": "Plane-wave PAW DFT, in a supercell of 256 sites with one k-point away from Γ, Gaussian smearing of 0.01 eV and no symmetry, at 0 K and without vibrations, dispersion or spin–orbit coupling. Each charge starts from its own lowest site, structure and spin, which a search of many sites, rebonded shapes and random moves had found in r²SCAN and HSE06, without strain and with an older build. HSE06 relaxed the atoms to 0.005 eV/Å without strain, and to 0.01 at each strain of the series. DD-r²SCAN and r²SCAN each moved the atoms again, without strain. Each method has its own lattice and elastic constants, and its cutoff's middle is 510 eV in HSE06, 570 eV in DD-r²SCAN and 570 eV in r²SCAN. DD-r²SCAN is a dielectric-dependent global hybrid on r²SCAN, whose 7.7% of exact exchange is the inverse of r²SCAN's optical permittivity. G₀W₀ gives only the slope of the host's gap, on r²SCAN's orbitals and lattice and among 6×6×6 k-points. Each relaxed cell was searched for lower electronic states. A strained one starts from the unstrained structure and magnetic order, so another form may come lower under strain. Dipoles come from the stress less the perfect supercell's, averaged over the defect's own symmetry. Charged formation energies have Kumagai and Oba's correction, with r²SCAN's static permittivity and its slope in the strain. Their dipoles take the band edge's own slope, in place of the program's estimated offset.", "known_error": "Against measurements, and as a share of their mean size, HSE06 missed the volumes of 12 dopants in Si, Ge, GaAs and diamond by 20% on average, the pressure shifts of 16 levels in Si, Ge, GaAs and InP by 19%, and the traceless dipoles of 6 defects in Si and diamond by 26%, with every clear sign right. Most of those levels' shifts are largely the band's own. No other host was checked, and so no oxide or nitride.", "definitions": "Strain and stress are positive in tension. The conventional cell's a lies along x and its b in the plane of x and y, and tensors are listed as xx, yy, zz, yz, xz and xy. The elastic dipole is minus the formation energy's slope in the strain, with the atoms' chemical potentials fixed. The relaxation volume is that energy's slope in the pressure, where 1 Å³ is 6.24 meV/GPa. It's the crystal's change of volume at a fixed number of sites. An atom's listed neighbours are only its nearest, and may leave out bonds that are over about a tenth longer. A charged defect's values depend on where its electrons go, and have the Fermi level tied to the valence band's top unless they name the conduction band. Where a strain splits either edge, dipoles and slopes take its mean, while the series takes the highest valence state and the lowest conduction one. Under biaxial strain the crystal is a film on the named plane with a free face, and under uniaxial stress a bar along the named direction with free sides, both by linear elasticity. Slopes are for the printed orientation under each equivalent plane or direction. The series takes at each sign the one that lowers the energy most, as if the defect could turn. Each charge is oriented and turned by itself, so the difference of two charges' printed slopes needn't be a level's.", "notes": [], "host_crystal": {"space_group": "F-43m", "a_b_c_Å": {"HSE06": [5.551, 5.551, 5.551], "DD-r²SCAN": [5.538, 5.538, 5.538], "r²SCAN": [5.547, 5.547, 5.547]}, "volume_per_atom_Å3": {"HSE06": 21.38, "DD-r²SCAN": 21.24, "r²SCAN": 21.33}, "bulk_modulus_GPa": {"HSE06": 85, "DD-r²SCAN": 87, "r²SCAN": 84}, "elastic_constants_in_HSE06_GPa": {"C11": 150, "C12": 53, "C44": 76}, "band_gap_eV": {"HSE06": 1.1, "DD-r²SCAN": 1.08, "r²SCAN": 0.77}, "gap_under_pressure_meV_per_GPa": {"HSE06": -17.4, "DD-r²SCAN": -16.5, "r²SCAN": -17.6, "G₀W₀": -11.4}, "dipole_to_add_per_unit_charge_for_the_conduction_band_in_HSE06_eV": [-1.5, -1.5, -1.5, 0.0, 0.0, 0.0]}, "states": [{"charge": 1, "net_spin_μB": 0, "structure_in_HSE06": {"point_group_within_0.04_Å": "3m", "in_words": "One H lies between the sites, with 1 Si at 1.56 Å and 1 Ge at 1.68 Å. The host's other largest moves are Ge by 0.46 Å and Si by 0.38 Å.", "nearest_atoms_Å": ["H 0.00 0.00 0.00", "Si 0.90 0.90 -0.90", "Ge -0.97 -0.97 0.97"]}, "Bader_charges_and_volumes_in_HSE06": "H -0.62 e and 8.3 Å³; the perfect host's Ge -0.29 e and 23.2 Å³; the perfect host's Si +0.29 e and 19.5 Å³", "elastic_dipole_eV": {"HSE06": [5.8, 5.8, 5.8, -1.5, -1.5, 1.5], "DD-r²SCAN": [5.8, 5.8, 5.8, -1.6, -1.6, 1.6], "r²SCAN": [5.7, 5.7, 5.7, -1.5, -1.5, 1.5]}, "relaxation_volume_Å3": {"HSE06": 10.8, "DD-r²SCAN": 10.7, "r²SCAN": 10.9}, "relaxation_volume_with_the_Fermi_level_at_the_conduction_band_Å3": {"HSE06": 8.0, "DD-r²SCAN": 8.1, "r²SCAN": 8.1}, "slopes_of_the_formation_energy": {"meV_per_%_of_biaxial_strain": {"(0 0 1), (0 1 0), (1 0 0)": {"HSE06": -74, "DD-r²SCAN": -75, "r²SCAN": -75}}, "meV_per_%_of_strain_under_uniaxial_stress": {"[1 1 0], [1 0 -1], [0 1 -1]": {"HSE06": -52, "DD-r²SCAN": -52, "r²SCAN": -52}, "[1 -1 0], [0 1 1], [1 0 1]": {"HSE06": -20, "DD-r²SCAN": -20, "r²SCAN": -20}}}}, {"charge": -1, "net_spin_μB": 0, "structure_in_HSE06": {"point_group_within_0.04_Å": "3m", "in_words": "One H lies between the sites, with 1 Si at 1.62 Å. The host's other largest moves are Si by 0.48 Å.", "nearest_atoms_Å": ["H 0.00 0.00 0.00", "Si 0.94 0.94 0.94"]}, "Bader_charges_and_volumes_in_HSE06": "H -0.64 e and 7.0 Å³", "elastic_dipole_eV": {"HSE06": [0.8, 0.8, 0.8, -0.6, -0.6, -0.6], "DD-r²SCAN": [0.9, 0.9, 0.9, -0.6, -0.6, -0.6], "r²SCAN": [0.9, 0.9, 0.9, -0.7, -0.7, -0.7]}, "relaxation_volume_Å3": {"HSE06": 1.4, "DD-r²SCAN": 1.7, "r²SCAN": 1.6}, "relaxation_volume_with_the_Fermi_level_at_the_conduction_band_Å3": {"HSE06": 4.2, "DD-r²SCAN": 4.4, "r²SCAN": 4.4}, "slopes_of_the_formation_energy": {"meV_per_%_of_biaxial_strain": {"(0 0 1), (0 1 0), (1 0 0)": {"HSE06": -10, "DD-r²SCAN": -12, "r²SCAN": -11}}, "meV_per_%_of_strain_under_uniaxial_stress": {"[1 1 0], [0 1 1], [1 0 1]": {"HSE06": 1, "DD-r²SCAN": 1, "r²SCAN": 1}, "[1 -1 0], [1 0 -1], [0 1 -1]": {"HSE06": -11, "DD-r²SCAN": -12, "r²SCAN": -12}}}}], "levels": [{"transition": "(+1/-1)", "above_the_valence_band_eV": {"HSE06": 0.5, "DD-r²SCAN": 0.46, "r²SCAN": 0.29}, "growth_of_its_distance_from_the_valence_band_meV_per_GPa": {"HSE06": -29, "DD-r²SCAN": -28, "r²SCAN": -29}, "growth_of_its_distance_from_the_conduction_band_meV_per_GPa": {"HSE06": 12, "DD-r²SCAN": 12, "r²SCAN": 11}}], "agreement_of_the_methods": "Each of the defect's volumes and slopes has 3 methods. Of the 11 that aren't close to zero, they agree on every sign, and their range is a median 4% of the largest size. They agree on the order of the charges' volumes.", "series_in_HSE06": {"hydrostatic_pressure": {"volume_change_%": [-1.5, 0.0, 1.5], "pressure_GPa": [1.32, 0.0, -1.23], "band_gap_eV": [1.074, 1.096, 1.118], "charge_+1": {"change_in_formation_energy_meV": [88, 0, -84], "the_same_at_the_conduction_band_meV": [65, 0, -63], "mean_distance_from_H_to_its_1_nearest_Si_Å": [1.558, 1.564, 1.57]}, "charge_-1": {"change_in_formation_energy_meV": [10, 0, -13], "mean_distance_from_H_to_its_1_nearest_Si_Å": [1.632, 1.625, 1.619]}, "(+1/-1)_above_the_valence_band_eV": [0.461, 0.5, 0.536]}, "biaxial_strain_on_(0 0 1)_unless_another_is_named": {"strain_%": [-2.0, -1.0, 0.0, 1.0, 2.0], "stress_GPa": [-3.53, -1.71, 0.0, 1.6, 3.09], "volume_change_per_unit_strain": 1.29, "band_gap_eV": [0.855, 0.978, 1.096, 0.923, 0.756], "rise_of_the_valence_top_beyond_its_mean_slope_meV": [99, 47, 0, 88, 174], "what_spin–orbit_coupling_would_add_to_that_rise_meV": [1, 0, 0, -29, -41], "charge_+1": {"change_in_formation_energy_meV": [245, 121, 0, 14, 24], "the_same_at_the_conduction_band_meV": [4, 3, 0, -160, -316], "mean_distance_from_H_to_its_1_nearest_Si_Å": [1.554, 1.559, 1.564, 1.569, 1.573]}, "charge_-1": {"change_in_formation_energy_meV": [-88, -40, 0, -100, -203], "mean_distance_from_H_to_its_1_nearest_Si_Å": [1.635, 1.63, 1.625, 1.62, 1.614]}, "(+1/-1)_above_the_valence_band_eV": [0.334, 0.42, 0.5, 0.443, 0.386]}, "uniaxial_stress_along_[1 1 0]_unless_another_is_named": {"strain_%": [-1.0, 0.0, 1.0], "stress_GPa": [-1.62, 0.0, 1.55], "volume_change_per_unit_strain": 0.62, "band_gap_eV": [0.99, 1.096, 1.006], "rise_of_the_valence_top_beyond_its_mean_slope_meV": [71, 0, 42], "what_spin–orbit_coupling_would_add_to_that_rise_meV": [-25, 0, -8], "charge_+1": {"direction": ["[1 -1 0]", null, "[1 1 0]"], "change_in_formation_energy_meV": [91, 0, -11], "the_same_at_the_conduction_band_meV": [-15, 0, -101], "mean_distance_from_H_to_its_1_nearest_Si_Å": [1.565, 1.564, 1.569]}, "charge_-1": {"direction": ["[1 1 0]", null, "[1 -1 0]"], "change_in_formation_energy_meV": [-75, 0, -54], "mean_distance_from_H_to_its_1_nearest_Si_Å": [1.629, 1.625, 1.624]}, "(+1/-1)_above_the_valence_band_eV": [0.417, 0.5, 0.478]}}, "run_times": ["HSE06 relaxation and search for lower states of the perfect supercell, in the DFT code (256 atoms): 78 s on one H200.", "HSE06 relaxation and search for lower states, in the DFT code, 2 runs (257 atoms): 89 to 90 s each on one H200.", "HSE06 relaxations and searches for lower states under strain of the perfect supercell, in the DFT code, 2 runs (256 atoms): 139 to 271 s each on one H200.", "HSE06 relaxations and searches for lower states under strain of the perfect supercell, in the DFT code, 2 runs (256 atoms): 153 to 154 s each on one H100.", "HSE06 relaxations and searches for lower states under strain, in the DFT code, 2 runs (257 atoms): 592 to 607 s each on one H200.", "DD-r²SCAN relaxation and search for lower states of the perfect supercell, in the DFT code (256 atoms): 102 s on one H200.", "DD-r²SCAN relaxation and search for lower states, in the DFT code, 2 runs (257 atoms): 113 to 114 s each on one H200.", "r²SCAN relaxation and search for lower states of the perfect supercell, in the DFT code (256 atoms): 176 s on 32 vCPUs (AMD EPYC).", "r²SCAN relaxation and search for lower states, in the DFT code, 2 runs (257 atoms): 197 to 277 s each on 32 vCPUs (AMD EPYC)."]}